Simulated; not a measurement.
{"reaction": "V(N(CH3)2)4 + SiH2Cl2 → V(N(CH3)2)3Cl + SiH2ClN(CH3)2", "what": "Exchange of ligands in the gas: N(CH3)2 on V changes places with Cl on the Si of SiH2Cl2.", "about": "One reaction of two uncharged molecules in the gas. The first is a precursor for atomic layer or chemical vapour deposition, a fragment of one or the product of its earlier exchanges, and the other a co-reactant, etchant, by-product or radical that it may meet. Such reactions run where doses overlap, and are only analogues of those on a surface. The reaction was listed by rule, so the same pair may react faster in another way, and its molecules may never have been made. Each is taken as a monomer, though some, such as BH3 and many of Al's, dimerise. Formulas show which atoms are joined, and no multiple bonds.", "method": {"program": "PySCF 2.15.1, in Gaussian basis sets with density fitting. Elements beyond Kr have scalar-relativistic core potentials, and lighter ones no relativity.", "search": "The learned potential OrbMol-v2 searched each molecule's shapes, conformers and spins. It sought the path from random guesses with the bonds half made, and by drawing the free molecules together, and followed each saddle down on both sides. Isomers of one complex are taken to interconvert freely.", "structures": "The lowest few forms of each molecule and the lowest path's saddles were relaxed in ωB97X-D3(BJ), in def2-TZVP with def2-SVP on C and H. So were that path's intermediates, and the reactants' complex and the deepest one where the potential binds them by over 34 kJ/mol, in one whole spin. That functional also gave the harmonic vibrations (by finite differences), the dipoles, the Mayer bond orders and the Hirshfeld charges, whose free atoms are spherical, spin-restricted Hartree–Fock ones.", "energies": "Single points on those structures in def2-TZVPD, with no counterpoise correction. ωB97M-V is the main method, and each molecule has the spin that is lowest in it. Open shells are unrestricted, and so is a singlet saddle, pair's complex or molecule with a partly filled d shell, where ωB97X-D3(BJ) finds that lower. Those states were tested for stability only in that functional, from which the others start. The d⁰ molecules of Cr, Ru and Os were tested too, unless a doubt says otherwise, but are taken as open shells only where all four functionals prefer that by 8 kJ/mol or more, since exact exchange favours it. Other singlet molecules are restricted and untested. r²SCAN has no exact exchange, and usually puts barriers too low. Spin–orbit coupling is left out, but for the levels of free O, OH and halogen atoms, which are from separate first-order PBE0 runs in our DFT code.", "thermal_terms": "Ideal gases at 1 bar, of rigid rotors with unscaled harmonic vibrations, each in one conformer. The entropy of modes under about 100 cm⁻¹ is damped by Grimme's formula. All the methods share these terms.", "rates": "Transition-state theory from the free reactants over each saddle, with Eckart's tunnelling. That is in series with their meeting, as hard spheres 5 Å across, and with the products' parting, by detailed balance with such a meeting (or for a single product, with its falling apart at kT/h). They're forward rates, in the limit of high pressure, with any complex in a steady state. An error of 10 kJ/mol changes one eightfold at 300 °C. The shared entropies' error can be tenfold too, and isn't in the spread."}, "known_errors": ["Against measurements on small molecules, ωB97M-V missed three of our five marks. Its reaction enthalpies are off by 7 kJ/mol on average (8%) in 27 cases with no transition metal, which passed, and by 20 (24%) in 14 with one, which missed. Its 16 rates of abstraction are off threefold on average, which passed. Its 12 other rates are off twentyfold, and their changes between like cases by 106%, which missed. The worst are its only two of transition metals: Ti(NMe2)4 with NH3 is ten million times too slow, for no known reason, and Fe(CO)4 with H2, which changes spin, 20,000 times too fast. Its 20 activation energies are off by 7 kJ/mol (42%), which missed. In that order CCSD(T), which lacks that Ti case, is off by 6%, 16%, elevenfold, eightfold and 21%. Four more cases have no calculated rate. Nearly all the rates are of silanes and germanes, and none is of Mo, W, Ru, Rh or Ir, nor of an exchange between centres, a silylation, an addition to an oxo or a transfer of O.", "In 47 random cases with a rate, most of them small, a separate search from other random starts gave one over ten times higher in 1 (2%), by 300,000 times, and over ten times lower in 2.", "DFT refines only the potential's lowest saddle for a stage, unless that fails. "], "molecules": {"V(N(CH3)2)4": {"spin": "doublet", "reacting_bonds": ["V–N 1.85 Å, order 0.95"], "charges_e": ["V +0.43"], "dipole_D": 0.0, "symmetry_number": 4}, "SiH2Cl2": {"spin": "singlet", "reacting_bonds": ["Si–Cl 2.04 Å, order 1.18"], "charges_e": ["Si +0.35"], "dipole_D": 1.23, "symmetry_number": 2}, "V(N(CH3)2)3Cl": {"spin": "doublet", "reacting_bonds": ["V–Cl 2.23 Å, order 0.97"], "charges_e": ["V +0.40"], "dipole_D": 3.87, "symmetry_number": 1}, "SiH2ClN(CH3)2": {"spin": "singlet", "reacting_bonds": ["Si–N 1.70 Å, order 1.21"], "charges_e": ["Si +0.36"], "dipole_D": 2.21, "symmetry_number": 1}}, "reaction_enthalpy_at_298_K_kJ_mol": {"ωB97M-V": -58.7, "PW6B95-D3(BJ)": -60.6, "PBE0-D3(BJ)": -58.7, "r²SCAN-D4": -58.5, "range": "2.1 kJ/mol, 4% of their mean size", "signs": "agree"}, "of_which_zero_point_kJ_mol": 3.6, "reaction_entropy_at_298_K_J_mol_K": 29.1, "ωB97M-V_reaction_free_energy_at_1_bar_kJ_mol": {"100 °C": -69.5, "200 °C": -72.2, "300 °C": -74.8, "400 °C": -77.4}, "paths": [{"whole_spin": "doublet", "tries": 260, "path": "The lowest found. A lower one may exist.", "stages": [{"saddle_between": "the reactants' complex and the products' complex, by descents on the potential, whose saddle is like this one", "imaginary_mode_cm-1": "101i", "enthalpy_over_the_free_reactants_at_298_K_kJ_mol": {"ωB97M-V": 19.2, "PW6B95-D3(BJ)": 12.4, "PBE0-D3(BJ)": 20.7, "r²SCAN-D4": 25.3, "range": "12.9 kJ/mol, 66% of their mean size", "signs": "agree"}, "of_which_zero_point_kJ_mol": 12.8, "entropy_at_298_K_J_mol_K": -205.5, "parting": ["V–N 2.12 Å, order 0.46", "Si–Cl 2.33 Å, order 0.66"], "forming": ["V–Cl 2.68 Å, order 0.43", "Si–N 1.89 Å, order 0.70"], "charge_on_the_first_reactants_atoms_e": 0.25, "spin_on_them": 0.98, "structure_Å": "V 0.00 0.00 0.00; C -0.70 2.25 -1.85; H -1.69 1.80 -1.94; H -0.67 2.92 -0.98; H -0.51 2.86 -2.75; N 0.34 1.19 -1.72; C 1.66 1.85 -1.68; H 2.45 1.11 -1.57; H 1.70 2.54 -0.82; H 1.84 2.42 -2.60; C -1.33 -1.05 2.34; H -1.35 -0.38 3.22; H -2.15 -1.78 2.45; H -0.38 -1.61 2.36; N -1.45 -0.31 1.10; C -2.68 0.43 0.97; H -2.67 1.04 0.05; H -2.85 1.11 1.83; H -3.55 -0.25 0.89; C 2.05 0.39 2.14; H 1.64 0.34 3.17; H 2.37 -0.62 1.86; H 2.95 1.04 2.18; N 1.07 0.90 1.21; C 0.52 2.17 1.65; H -0.33 2.48 1.01; H 1.26 2.98 1.62; H 0.13 2.10 2.69; C 2.37 -1.64 -0.44; H 2.83 -2.30 0.32; H 2.84 -0.65 -0.36; H 2.59 -2.05 -1.44; N 0.93 -1.54 -0.25; C 0.27 -2.83 -0.30; H 0.43 -3.32 -1.28; H -0.80 -2.72 -0.14; H 0.68 -3.49 0.49; Cl 0.58 -1.99 -3.69; Si 0.19 0.03 -3.21; H -0.71 0.66 -4.20; H 1.56 0.42 -3.67; Cl -1.65 -0.74 -1.99"}], "lowest_complexes_found": [{"what": "the products' complex", "enthalpy_over_the_free_reactants_at_298_K_kJ_mol": {"ωB97M-V": -82.1, "PW6B95-D3(BJ)": -82.6, "PBE0-D3(BJ)": -80.7, "r²SCAN-D4": -76.6, "range": "6.0 kJ/mol, 7% of their mean size", "signs": "agree"}, "entropy_at_298_K_J_mol_K": -152.8, "parting": ["V–N 4.19 Å, order 0.00", "Si–Cl 4.13 Å, order 0.00"], "forming": ["V–Cl 2.23 Å, order 0.94", "Si–N 1.70 Å, order 1.13"], "charge_on_the_first_reactants_atoms_e": 0.22, "spin_on_them": 0.98}]}], "rates": {"°C": [100, 200, 300, 400], "log10_rate_constant_cm3_per_molecule_and_s": {"ωB97M-V": [-19.8, -19.0, -18.5, -18.1], "PW6B95-D3(BJ)": [-18.9, -18.3, -17.9, -17.5], "PBE0-D3(BJ)": [-20.0, -19.2, -18.6, -18.2], "r²SCAN-D4": [-20.7, -19.7, -19.0, -18.5], "range": [1.8, 1.4, 1.1, 1.0]}, "ωB97M-V_log10_chance_per_collision": [-10.2, -9.5, -9.0, -8.6], "ωB97M-V_limited_at_300_°C_by": "a saddle", "ωB97M-V_tunnelling_factor_at_the_highest_saddle": [1.0, 1.0, 1.0, 1.0]}, "doubts": ["Some of these results are doubtful; see the notes after them."], "notes_on_the_results": {"doubts": ["On the potential the doublet saddle's descent towards the products stops in a strained form, about 35 kJ/mol over them. The way between the two wasn't sought, so the barrier may be higher."]}, "run_times": ["search over shapes, conformers and spins, with the learned potential OrbMol-v2, 2 runs (29 to 37 atoms): 154 to 221 s each on 16 vCPUs (AMD EPYC).", "ωB97X-D3(BJ) relaxations and vibrations, and single points in four functionals, in PySCF, 2 runs (29 to 37 atoms): 6,926 to 9,527 s each on 16 vCPUs (AMD EPYC).", "search over shapes, conformers and spins, with the learned potential OrbMol-v2, 2 runs (5 to 13 atoms): 13 to 32 s each on 4 vCPUs (AMD EPYC, Intel Xeon).", "ωB97X-D3(BJ) relaxations and vibrations, and single points in four functionals, in PySCF (5 atoms): 66 s on 4 vCPUs (AMD EPYC).", "ωB97X-D3(BJ) relaxations and vibrations, and single points in four functionals, in PySCF (13 atoms): 227 s on 8 vCPUs (Intel Xeon).", "search for a reaction's path, with the learned potential OrbMol-v2, 2 runs (42 atoms): 2,215 to 6,475 s each on 16 vCPUs (AMD EPYC, Intel Xeon).", "ωB97X-D3(BJ) saddle search and vibrations, and single points in four functionals, in PySCF (42 atoms): 26,781 s on 32 vCPUs (AMD EPYC).", "ωB97X-D3(BJ) relaxation of a complex, its vibrations, and single points in four functionals, in PySCF (42 atoms): 17,005 s on 32 vCPUs (AMD EPYC)."]}